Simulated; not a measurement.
{"material": "C2/m CuAl(10-1) on P2₁/m HfSe₃(001)", "family": "metals on semiconductors and insulators", "design": {"substrate": "HfSe3", "film": "CuAl", "fit": 1}, "method": "One abrupt interface between two stoichiometric slabs in vacuum, at 0 K, with the film strained to the substrate. Indices are on the axes of each space group's standard setting. Each crystal was relaxed beforehand in r²SCAN+rVV10 in VASP. The learned potential PET-MAD ranked its faces and endings, and with D3 chose the arrangement, and but for magnetic metals and some other magnets set the film's thinning and inner displacements and each slab's far face, which DFT holds as they are. r²SCAN+rVV10 in our DFT code (PAW, 480 eV, dipole correction) relaxed up to 6 Å on each side of the interface, and the same atoms of each slab alone, for up to three pairs of endings. The values are those of the pair with the highest work of separation less the cost of its two cuts, which is the potential's less what the bare slabs gain in DFT. Band edges are those of the unstrained bulk crystals in HSE06, plus any spin–orbit shift from r²SCAN in VASP, lined up by the atoms' potentials in each slab's middle, and followed to the interface along any field there.", "check_against_measurements": {"summary": "The barriers were compared with published measurements on 249 pairs, whatever face was measured and with a pair's two barriers related by its measured gap, and were 0.45 eV off for electrons and 0.53 for holes (root mean square), with the largest misses on wide gaps. Their differences between two substrates under one metal beat predicting none, though for electrons only narrowly without the gaps of over 5 eV, but those between two metals on one substrate didn't: they were 0.44 eV off against 0.38, though 70% of those measured at 0.2 eV or more had the right sign. The works were compared with those of 62 pairs, mostly from liquid drops on ceramics or glass and then raised by 28% (the median by which the solid metals' calculated surface energies exceed their liquids' measured surface tensions), and were 0.76 J/m² too high on average, most of all on nitrides, SiC and diamond, and their differences were worse than predicting none (1.04 against 0.54 J/m²). The dipole is unchecked. Where two metals' barriers were calculated to differ by 0.65 eV or more, the measured difference was typically a third of that, so a ranking of metals is the calculation's, and may not hold in real contacts. The 25 electron barriers that were calculated at 0.6 eV or less, with 1.5 eV or more for holes, were 0.5 eV too low on average. About a fifth of the library was added after this comparison: most of its magnets, ordered alloys and semimetals, every crystal of over 24 atoms, and those with Pr, Nd or a noble gas. Eleven electron barriers with those metals, seven of them Cr's, were then 0.77 eV off, or 0.43 without Cr on BN, which was 2.2 eV too low. Three more were stopped unfinished.", "properties": {"electron barrier": {"bar": "missed, with an error in a change of substrate of 0.63 eV, against a bar of 0.40 and 1.31 for predicting no change", "least_change_taken_as_resolved": "0.65 eV"}, "hole barrier": {"bar": "missed, with an error in a change of substrate of 0.80 eV, against a bar of 0.40 and 1.71 for predicting no change", "least_change_taken_as_resolved": "0.8 eV"}}, "failed": {"a barrier's change between two metals on one substrate": "an error of 0.44 eV, against a bar of 0.40 and 0.38 for predicting no change", "work of separation": "an error in a change of 1.04 J/m², against a bar of 0.45 and 0.54 for predicting no change"}}, "known_limit": "Against measurements of liquid metals on crystals with a gap, this method's works of separation did worse than predicting no change. They are those of ideal, clean faces, and can be many times the measured ones, above all on diamond, SiC and nitrides.", "warnings": ["Nothing tests how far the two crystals would react in time, or whether this interface could be grown. Other faces, endings or oxygen contents can give very different values."], "caution": "Some of these results are doubtful; see the notes after them.", "substrate": {"formula": "HfSe3", "space_group": "P2_1/m", "lattice_lengths_A": [5.377, 3.723, 9.495], "face": "(001)", "cells_in_the_ending": 1, "outer_planes_before_relaxing": "Se₂, Hf at 1.6 Å, Se at 2.6 Å", "on_the_relaxed_bare_face": "each element's outermost atom lies at a depth of 0.0 Å for Se and 1.6 Å for Hf", "hse06_gap_eV": 0.83, "r2scan_rvv10_gap_without_spin_orbit_coupling_eV": 0.45, "spin_orbit_coupling_included": true, "bare_ionisation_energy_eV": 5.64, "bare_electron_affinity_eV": 4.81}, "film": {"formula": "CuAl", "space_group": "C2/m", "lattice_lengths_A": [11.932, 4.062, 6.834], "face": "(10-1)", "cells_in_the_ending": 1, "outer_planes_before_relaxing": "Al, CuAl at 0.9 Å, Al at 1.3 Å, Cu₃Al at 2.1 Å", "on_the_relaxed_bare_face": "each element's outermost atom lies at a depth of 0.0 Å for Al and 0.8 Å for Cu", "note": "The lattice lengths are the unstrained crystal's, and the bare levels the strained film's.", "bare_work_function_eV": 4.44}, "fit": "3 cells of CuAl(10-1) on 6 of HfSe₃(001), with [111] along [100], in 120.1 Å² and 264 atoms; the film is strained by +3.4% and −2.7% in the plane and +0.1% along its normal", "values": {"electron_barrier_eV": 0.14, "hole_barrier_eV": 0.69, "work_of_separation_J_per_m2": 0.95, "shortest_distance_across_A": 2.37, "interface_dipole_eV": -0.51}, "standard_errors": {"work_of_separation_J_per_m2": 0.01, "electron_barrier_eV": 0.2, "hole_barrier_eV": 0.2, "interface_dipole_eV": 0.21, "shortest_distance_across_A": 0.01}, "definitions": {"electron_barrier_eV": "The substrate's conduction edge less the Fermi level.", "hole_barrier_eV": "The Fermi level less the substrate's valence edge.", "work_of_separation_J_per_m2": "The energy to part the interface into two relaxed slabs, with the film still strained.", "shortest_distance_across_A": "The shortest distance between an atom of the substrate and one of the film.", "interface_dipole_eV": "How far joining raises the film's levels against the substrate's, from where a common vacuum level puts them.", "standard_errors": "Rough allowances for tied endings, a field in a slab, charge in r²SCAN's bands or a semimetal's gap on the k-mesh. They aren't statistical, and leave out the method's own error."}, "search": ["the learned potential PET-MAD, with D3's dispersion, relaxed 48 placings of 3 pairs of endings, and has a work of separation of 1.19 J/m² for this one", "HfSe₃ ends, before relaxing and in one cell of its face, in Se₂, Hf at 1.6 Å, Se at 2.6 Å", "CuAl ends, before relaxing and in one cell of its face, in Al, CuAl at 0.9 Å, Al at 1.3 Å, Cu₃Al at 2.1 Å"], "other_endings": ["in the same DFT with CuAl ending in CuAl, Al at 0.5 Å, Cu₃Al at 1.3 Å, Al at 2.1 Å, which ranks 0.01 J/m² behind: electron barrier 0.10 eV, hole barrier 0.73 eV, dipole −0.37 eV and work of separation 0.92 J/m², with a bare work function of 4.54 eV for CuAl and Al–Se nearest across (its joined cell's furthest atom, of Se, moved 1.38 Å; less sure, for charge in r²SCAN's own bands and a rearranged joined cell)", "in the same DFT with CuAl ending in Cu, Al at 0.3 Å, Cu₃Al at 1.1 Å, Al at 1.9 Å, which ranks 0.07 J/m² behind: electron barrier 0.16 eV, hole barrier 0.67 eV, dipole −0.58 eV and work of separation 0.89 J/m², with a bare work function of 4.39 eV for CuAl and Cu–Se nearest across (its joined cell's furthest atom, of Al, moved 0.57 Å; less sure, for charge in r²SCAN's own bands)", "another pair of endings ties with the first, in this ranking or in the potential's alone, so its values could have come first"], "bonding": "shortest distance across 2.37 Å (Al–Se, the film's atom first); contacts within 1.17 times their covalent radii and 0.7 Å of both atoms' shortest: Al–Se 7.5 per nm² at 2.37–2.76 Å, Cu–Se 2.5 per nm² at 2.49–2.58 Å", "structure": {"cell_A": [[0.0, 10.753, 0.0], [-11.169, -5.377, 0.0], [0.0, 0.0, 53.76]], "symbols": "Se Se Hf Se Se Hf Se Se Se Se Hf Se Se Hf Se Se Se Se Hf Se Se Hf Se Se Se Se Hf Se Se Hf Se Se Se Se Hf Se Se Hf Se Se Se Se Hf Se Se Hf Se Se Se Se Hf Se Se Hf Se Se Se Se Hf Se Se Hf Se Se Se Se Hf Se Se Hf Se Se Se Se Hf Se Se Hf Se Se Se Se Hf Se Se Hf Se Se Se Se Hf Se Se Hf Se Se Se Se Hf Se Se Hf Se Se Se Se Hf Se Se Hf Se Se Se Se Hf Se Se Hf Se Se Se Se Hf Se Se Hf Se Se Se Se Hf Se Se Hf Se Se Se Se Hf Se Se Hf Se Se Cu Al Cu Cu Al Cu Al Cu Al Al Cu Al Cu Cu Al Cu Al Cu Al Al Cu Al Cu Cu Al Cu Al Cu Al Al Cu Al Cu Cu Al Cu Al Cu Al Al Cu Al Cu Cu Al Cu Al Cu Al Al Cu Al Cu Cu Al Cu Al Cu Al Al Cu Al Cu Cu Al Cu Al Cu Al Al Cu Al Cu Cu Al Cu Al Cu Al Al Cu Al Cu Cu Al Cu Al Cu Al Al Cu Al Cu Cu Al Cu Al Cu Al Al Cu Al Cu Cu Al Cu Al Cu Al Al Cu Al Cu Cu Al Cu Al Cu Al Al", "substrate_atoms": 144, "positions_from_the_learned_potential_A": [[-6.51, 5.16, 6.96], [-6.52, 2.14, 6.98], [-4.66, 0.96, 8.58], [-4.65, 3.65, 9.57], [-6.52, 0.96, 10.55], [-6.52, 3.65, 11.54], [-4.65, 2.45, 13.13], [-4.65, 4.82, 13.17], [-6.52, 1.01, 16.38], [-6.52, 3.38, 16.41], [-4.65, 2.18, 18.01], [-4.65, 4.88, 18.99], [-6.52, 2.18, 19.97], [-6.52, 4.88, 20.95], [-4.65, 3.68, 22.55], [-4.65, 0.67, 22.58], [-6.52, 2.24, 25.79], [-6.52, 4.61, 25.82], [-4.65, 3.42, 27.42], [-4.73, 0.74, 28.36], [-6.51, 3.4, 29.33], [-6.54, 0.68, 30.4], [-4.67, 4.95, 31.94], [-4.67, 2.11, 31.74], [-6.51, -0.21, 6.96], [-6.52, 7.52, 6.98], [-4.66, 6.34, 8.58], [-4.65, -1.73, 9.57], [-6.52, 6.33, 10.55], [-6.52, -1.73, 11.54], [-4.65, 7.83, 13.13], [-4.65, -0.56, 13.17], [-6.52, 6.39, 16.38], [-6.52, -2.0, 16.41], [-4.65, 7.56, 18.01], [-4.65, -0.5, 18.99], [-6.52, 7.56, 19.97], [-6.52, -0.5, 20.95], [-4.65, -1.69, 22.55], [-4.65, 6.05, 22.58], [-6.52, -3.13, 25.79], [-6.52, -0.77, 25.82], [-4.65, -1.96, 27.42], [-4.64, 6.14, 28.45], [-6.51, -1.93, 29.42], [-6.46, 6.25, 30.42], [-4.54, -0.59, 31.96], [-4.6, 7.57, 32.09], [-2.79, 5.16, 6.96], [-2.8, 2.14, 6.98], [-0.93, 0.96, 8.58], [-0.93, 3.65, 9.57], [-2.79, 0.96, 10.55], [-2.79, 3.65, 11.54], [-0.93, 2.45, 13.13], [-0.93, 4.82, 13.17], [-2.79, 1.01, 16.38], [-2.79, 3.38, 16.41], [-0.93, 2.18, 18.01], [-0.93, 4.88, 18.99], [-2.79, 2.18, 19.97], [-2.79, 4.88, 20.95], [-0.93, 3.68, 22.55], [-0.93, 0.67, 22.58], [-2.79, 2.24, 25.79], [-2.79, 4.61, 25.82], [-0.93, 3.42, 27.42], [-0.89, 0.7, 28.43], [-2.81, 3.43, 29.32], [-2.9, 0.72, 30.21], [-1.05, 4.67, 32.02], [-1.09, 2.04, 31.68], [-2.79, -0.21, 6.96], [-2.8, 7.52, 6.98], [-0.93, 6.34, 8.58], [-0.93, 9.03, 9.57], [-2.79, 6.33, 10.55], [-2.79, 9.02, 11.54], [-0.93, 7.83, 13.13], [-0.93, 10.19, 13.17], [-2.79, 6.39, 16.38], [-2.79, 8.75, 16.41], [-0.93, 7.56, 18.01], [-0.93, 10.25, 18.99], [-2.79, 7.56, 19.97], [-2.79, -0.5, 20.95], [-0.93, 9.06, 22.55], [-0.93, 6.05, 22.58], [-2.79, 7.62, 25.79], [-2.79, -0.77, 25.82], [-0.93, 8.79, 27.42], [-0.92, 6.08, 28.48], [-2.74, 8.8, 29.43], [-2.79, 6.12, 30.43], [-0.27, 9.95, 32.43], [-0.89, 7.1, 32.16], [-10.24, -0.21, 6.96], [-10.24, -3.23, 6.98], [-8.38, 6.34, 8.58], [-8.38, -1.73, 9.57], [-10.24, -4.42, 10.55], [-10.24, -1.73, 11.54], [-8.38, -2.92, 13.13], [-8.38, -0.56, 13.17], [-10.24, -4.36, 16.38], [-10.24, -2.0, 16.41], [-8.38, -3.19, 18.01], [-8.38, -0.5, 18.99], [-10.24, -3.19, 19.97], [-10.24, -0.5, 20.95], [-8.38, -1.69, 22.55], [-8.38, 6.05, 22.58], [-10.24, -3.13, 25.79], [-10.24, -0.77, 25.82], [-8.38, -1.96, 27.42], [-8.36, 6.12, 28.47], [-10.23, -2.0, 29.4], [-10.2, -4.69, 30.44], [-8.42, -0.71, 32.1], [-8.53, -3.31, 32.14], [-10.24, 5.16, 6.96], [-10.24, 2.14, 6.98], [-8.38, 0.96, 8.58], [-8.38, 3.65, 9.57], [-10.24, 0.96, 10.55], [-10.24, 3.65, 11.54], [-8.38, 2.45, 13.13], [-8.38, 4.82, 13.17], [-10.24, 1.01, 16.38], [-10.24, 3.38, 16.41], [-8.38, 2.18, 18.01], [-8.38, 4.88, 18.99], [-10.24, 2.18, 19.97], [-10.24, 4.88, 20.95], [-8.38, 3.68, 22.55], [-8.38, 0.67, 22.58], [-10.24, 2.24, 25.79], [-10.24, 4.61, 25.82], [-8.38, 3.42, 27.42], [-8.4, 0.71, 28.46], [-10.25, 3.38, 29.42], [-10.24, 0.59, 30.46], [-8.19, 4.73, 31.73], [-8.33, 1.92, 31.94], [-0.08, 3.16, 46.8], [-10.27, 0.08, 46.31], [-1.47, 5.19, 46.02], [-0.48, 7.48, 45.77], [-2.41, 2.96, 46.14], [-3.22, 0.81, 45.52], [-1.85, 9.55, 45.16], [-0.86, 1.16, 44.93], [-11.14, -1.93, 44.46], [-1.06, 6.03, 43.8], [-3.78, -0.53, 43.51], [-2.74, 1.99, 43.35], [-1.4, -0.17, 42.67], [-0.45, 2.1, 42.46], [-2.31, 8.39, 42.55], [-10.63, -0.96, 42.29], [-9.28, -3.06, 41.69], [-8.28, -0.64, 41.39], [-11.03, 3.54, 41.19], [-0.99, 0.7, 40.41], [-0.02, 3.09, 40.21], [-10.2, 0.14, 39.91], [-8.84, -1.96, 39.24], [-0.42, 7.5, 39.12], [-9.72, -4.15, 39.09], [-10.63, 4.42, 38.97], [-1.85, 9.45, 38.29], [-0.81, 1.19, 38.03], [-10.99, -1.82, 37.78], [-8.37, -1.08, 37.0], [-3.74, -0.48, 36.81], [-2.7, 1.91, 36.46], [-1.35, -0.19, 36.0], [-0.33, 2.14, 35.7], [-2.3, 8.45, 35.47], [-10.55, -0.99, 35.56], [-9.2, -3.1, 34.77], [-8.26, -0.66, 34.59], [-10.78, 3.54, 34.47], [-1.23, 0.96, 33.81], [-3.8, 4.95, 46.8], [-2.83, 7.25, 46.31], [-5.19, 6.98, 46.02], [-4.21, -1.49, 45.77], [-6.13, 4.76, 46.14], [-6.95, 2.61, 45.52], [-5.57, 0.58, 45.16], [-4.58, 2.95, 44.93], [-3.7, 5.24, 44.46], [-4.78, 7.83, 43.8], [-7.5, 1.26, 43.51], [-6.46, 3.78, 43.35], [-5.13, 1.62, 42.67], [-4.17, 3.89, 42.46], [-6.04, -0.57, 42.55], [-3.18, 6.21, 42.29], [-1.83, 4.11, 41.69], [-0.83, 6.53, 41.39], [-3.59, -0.04, 41.19], [-4.72, 2.5, 40.41], [-3.75, 4.89, 40.21], [-2.75, 7.31, 39.91], [-1.39, 5.21, 39.27], [-4.16, -1.46, 39.12], [-2.27, 3.02, 39.07], [-3.18, 0.84, 38.98], [-5.56, 0.48, 38.25], [-4.52, 2.91, 38.04], [-3.55, 5.35, 37.81], [-0.92, 6.1, 37.03], [-7.45, 1.3, 36.8], [-6.42, 3.67, 36.61], [-5.06, 1.6, 35.79], [-4.03, 3.92, 35.82], [-5.97, -0.57, 35.47], [-3.1, 6.2, 35.62], [-1.74, 4.16, 34.97], [-0.8, 6.62, 34.65], [-3.6, -0.03, 34.34], [-5.13, 3.23, 33.85], [-7.52, 6.75, 46.8], [-6.55, -1.71, 46.31], [-8.92, -1.98, 46.02], [-7.93, 0.31, 45.77], [-9.85, -4.2, 46.14], [-10.67, 4.4, 45.52], [-9.29, 2.38, 45.16], [-8.3, 4.75, 44.93], [-7.42, 7.03, 44.46], [-8.5, -1.14, 43.8], [-0.05, 8.43, 43.51], [-10.19, 5.57, 43.35], [-8.85, 3.42, 42.67], [-7.89, 5.68, 42.46], [-9.76, 1.22, 42.55], [-6.91, -2.75, 42.29], [-5.56, 5.9, 41.69], [-4.56, 8.32, 41.39], [-7.31, 1.75, 41.19], [-8.44, 4.29, 40.41], [-7.47, 6.68, 40.21], [-6.47, -1.66, 39.91], [-5.11, 6.99, 39.27], [-7.87, 0.33, 39.11], [-6.0, 4.81, 39.11], [-6.9, 2.62, 38.99], [-9.28, 2.29, 38.26], [-8.27, 4.74, 38.05], [-7.25, 7.17, 37.83], [-4.63, 7.91, 37.02], [-0.03, 8.47, 36.81], [-10.15, 5.53, 36.49], [-8.79, 3.43, 35.87], [-7.83, 5.79, 35.87], [-9.69, 1.21, 35.57], [-6.87, -2.74, 35.6], [-5.49, 5.87, 35.11], [-4.55, 8.15, 34.58], [-7.31, 1.77, 34.36], [-7.56, 4.41, 34.0]], "relaxed_positions_A": [[-6.51, 5.16, 6.96], [-6.52, 2.14, 6.98], [-4.66, 0.96, 8.58], [-4.65, 3.65, 9.57], [-6.52, 0.96, 10.55], [-6.52, 3.65, 11.54], [-4.65, 2.45, 13.13], [-4.65, 4.82, 13.17], [-6.52, 1.01, 16.38], [-6.52, 3.38, 16.41], [-4.65, 2.18, 18.01], [-4.65, 4.88, 18.99], [-6.52, 2.18, 19.97], [-6.52, 4.88, 20.95], [-4.65, 3.68, 22.55], [-4.65, 0.67, 22.58], [-6.52, 2.24, 25.79], [-6.52, 4.61, 25.82], [-4.65, 3.42, 27.42], [-4.74, 0.73, 28.34], [-6.51, 3.4, 29.32], [-6.55, 0.67, 30.43], [-4.68, 4.92, 31.92], [-4.68, 2.12, 31.69], [-6.51, -0.21, 6.96], [-6.52, 7.52, 6.98], [-4.66, 6.34, 8.58], [-4.65, -1.73, 9.57], [-6.52, 6.33, 10.55], [-6.52, -1.73, 11.54], [-4.65, 7.83, 13.13], [-4.65, -0.56, 13.17], [-6.52, 6.39, 16.38], [-6.52, -2.0, 16.41], [-4.65, 7.56, 18.01], [-4.65, -0.5, 18.99], [-6.52, 7.56, 19.97], [-6.52, -0.5, 20.95], [-4.65, -1.69, 22.55], [-4.65, 6.05, 22.58], [-6.52, -3.13, 25.79], [-6.52, -0.77, 25.82], [-4.65, -1.96, 27.42], [-4.65, 6.15, 28.44], [-6.52, -1.94, 29.4], [-6.45, 6.25, 30.45], [-4.54, -0.61, 31.88], [-4.6, 7.57, 32.04], [-2.79, 5.16, 6.96], [-2.8, 2.14, 6.98], [-0.93, 0.96, 8.58], [-0.93, 3.65, 9.57], [-2.79, 0.96, 10.55], [-2.79, 3.65, 11.54], [-0.93, 2.45, 13.13], [-0.93, 4.82, 13.17], [-2.79, 1.01, 16.38], [-2.79, 3.38, 16.41], [-0.93, 2.18, 18.01], [-0.93, 4.88, 18.99], [-2.79, 2.18, 19.97], [-2.79, 4.88, 20.95], [-0.93, 3.68, 22.55], [-0.93, 0.67, 22.58], [-2.79, 2.24, 25.79], [-2.79, 4.61, 25.82], [-0.93, 3.42, 27.42], [-0.89, 0.69, 28.43], [-2.82, 3.44, 29.32], [-2.92, 0.73, 30.2], [-1.06, 4.69, 32.0], [-1.1, 2.03, 31.66], [-2.79, -0.21, 6.96], [-2.8, 7.52, 6.98], [-0.93, 6.34, 8.58], [-0.93, 9.03, 9.57], [-2.79, 6.33, 10.55], [-2.79, 9.02, 11.54], [-0.93, 7.83, 13.13], [-0.93, 10.19, 13.17], [-2.79, 6.39, 16.38], [-2.79, 8.75, 16.41], [-0.93, 7.56, 18.01], [-0.93, 10.25, 18.99], [-2.79, 7.56, 19.97], [-2.79, -0.5, 20.95], [-0.93, 9.06, 22.55], [-0.93, 6.05, 22.58], [-2.79, 7.62, 25.79], [-2.79, -0.77, 25.82], [-0.93, 8.79, 27.42], [-0.92, 6.09, 28.47], [-2.74, 8.8, 29.42], [-2.81, 6.11, 30.44], [-0.21, 9.97, 32.46], [-0.91, 7.14, 32.11], [-10.24, -0.21, 6.96], [-10.24, -3.23, 6.98], [-8.38, 6.34, 8.58], [-8.38, -1.73, 9.57], [-10.24, -4.42, 10.55], [-10.24, -1.73, 11.54], [-8.38, -2.92, 13.13], [-8.38, -0.56, 13.17], [-10.24, -4.36, 16.38], [-10.24, -2.0, 16.41], [-8.38, -3.19, 18.01], [-8.38, -0.5, 18.99], [-10.24, -3.19, 19.97], [-10.24, -0.5, 20.95], [-8.38, -1.69, 22.55], [-8.38, 6.05, 22.58], [-10.24, -3.13, 25.79], [-10.24, -0.77, 25.82], [-8.38, -1.96, 27.42], [-8.35, 6.13, 28.47], [-10.23, -2.0, 29.39], [-10.18, -4.69, 30.46], [-8.41, -0.74, 32.06], [-8.5, -3.3, 32.08], [-10.24, 5.16, 6.96], [-10.24, 2.14, 6.98], [-8.38, 0.96, 8.58], [-8.38, 3.65, 9.57], [-10.24, 0.96, 10.55], [-10.24, 3.65, 11.54], [-8.38, 2.45, 13.13], [-8.38, 4.82, 13.17], [-10.24, 1.01, 16.38], [-10.24, 3.38, 16.41], [-8.38, 2.18, 18.01], [-8.38, 4.88, 18.99], [-10.24, 2.18, 19.97], [-10.24, 4.88, 20.95], [-8.38, 3.68, 22.55], [-8.38, 0.67, 22.58], [-10.24, 2.24, 25.79], [-10.24, 4.61, 25.82], [-8.38, 3.42, 27.42], [-8.41, 0.7, 28.45], [-10.25, 3.38, 29.4], [-10.23, 0.59, 30.48], [-8.18, 4.71, 31.7], [-8.35, 1.94, 31.9], [-0.07, 3.16, 46.83], [-10.26, 0.08, 46.34], [-1.46, 5.19, 46.05], [-0.48, 7.47, 45.8], [-2.4, 2.96, 46.17], [-3.22, 0.81, 45.55], [-1.84, 9.54, 45.19], [-0.85, 1.16, 44.97], [-11.14, -1.93, 44.49], [-1.05, 6.03, 43.83], [-3.77, -0.53, 43.54], [-2.73, 1.99, 43.38], [-1.4, -0.17, 42.7], [-0.44, 2.1, 42.49], [-2.31, 8.39, 42.58], [-10.62, -0.96, 42.32], [-9.27, -3.06, 41.72], [-8.27, -0.64, 41.42], [-11.02, 3.54, 41.22], [-0.99, 0.7, 40.44], [-0.02, 3.09, 40.24], [-10.19, 0.14, 39.94], [-8.83, -1.96, 39.25], [-0.42, 7.51, 39.13], [-9.71, -4.16, 39.1], [-10.64, 4.42, 38.98], [-1.85, 9.45, 38.28], [-0.81, 1.17, 38.03], [-10.99, -1.83, 37.79], [-8.37, -1.1, 36.98], [-3.74, -0.46, 36.85], [-2.71, 1.91, 36.48], [-1.37, -0.18, 35.96], [-0.33, 2.13, 35.71], [-2.3, 8.44, 35.45], [-10.55, -1.01, 35.57], [-9.18, -3.11, 34.75], [-8.26, -0.68, 34.54], [-10.76, 3.47, 34.46], [-1.22, 0.96, 33.8], [-3.8, 4.95, 46.83], [-2.82, 7.25, 46.34], [-5.19, 6.98, 46.05], [-4.2, -1.49, 45.8], [-6.12, 4.75, 46.17], [-6.94, 2.6, 45.55], [-5.56, 0.58, 45.19], [-4.57, 2.95, 44.97], [-3.69, 5.24, 44.49], [-4.77, 7.82, 43.83], [-7.49, 1.26, 43.54], [-6.46, 3.78, 43.38], [-5.12, 1.62, 42.7], [-4.16, 3.89, 42.49], [-6.03, -0.57, 42.58], [-3.18, 6.21, 42.32], [-1.82, 4.1, 41.72], [-0.83, 6.52, 41.42], [-3.58, -0.04, 41.22], [-4.71, 2.49, 40.44], [-3.74, 4.89, 40.24], [-2.74, 7.3, 39.94], [-1.38, 5.21, 39.27], [-4.15, -1.45, 39.14], [-2.26, 3.01, 39.1], [-3.18, 0.83, 39.02], [-5.56, 0.49, 38.25], [-4.51, 2.9, 38.04], [-3.54, 5.34, 37.82], [-0.92, 6.09, 37.02], [-7.45, 1.29, 36.81], [-6.42, 3.65, 36.59], [-5.06, 1.6, 35.74], [-4.04, 3.92, 35.81], [-5.96, -0.59, 35.47], [-3.1, 6.2, 35.62], [-1.74, 4.17, 34.98], [-0.8, 6.59, 34.62], [-3.61, -0.09, 34.31], [-5.15, 3.22, 33.82], [-7.52, 6.74, 46.83], [-6.54, -1.71, 46.34], [-8.91, -1.98, 46.05], [-7.92, 0.3, 45.8], [-9.84, -4.21, 46.17], [-10.66, 4.4, 45.55], [-9.29, 2.37, 45.19], [-8.3, 4.74, 44.97], [-7.41, 7.03, 44.49], [-8.49, -1.14, 43.83], [-0.05, 8.43, 43.54], [-10.18, 5.57, 43.38], [-8.84, 3.41, 42.7], [-7.89, 5.68, 42.49], [-9.75, 1.22, 42.58], [-6.9, -2.76, 42.32], [-5.55, 5.9, 41.72], [-4.55, 8.32, 41.42], [-7.3, 1.75, 41.22], [-8.43, 4.29, 40.44], [-7.46, 6.68, 40.24], [-6.47, -1.66, 39.94], [-5.1, 7.0, 39.27], [-7.87, 0.33, 39.12], [-5.99, 4.8, 39.11], [-6.89, 2.62, 39.01], [-9.27, 2.28, 38.25], [-8.26, 4.73, 38.06], [-7.24, 7.17, 37.83], [-4.64, 7.91, 37.0], [-0.03, 8.47, 36.82], [-10.16, 5.51, 36.48], [-8.77, 3.41, 35.85], [-7.81, 5.78, 35.86], [-9.69, 1.19, 35.55], [-6.87, -2.76, 35.6], [-5.48, 5.86, 35.05], [-4.56, 8.14, 34.52], [-7.33, 1.73, 34.33], [-7.57, 4.39, 33.96]], "largest_force_eV_per_A": 0.063}, "notes_on_the_results": {"warnings": ["The Fermi level has reached r²SCAN's own conduction band, whose carriers hold it back, so the barriers are less sure. The edges are read just behind the relaxed atoms.", "Alone, the slab of CuAl has rearranged, moving an atom of Al by 1.9 Å. Its bare levels are that slab's, and the work is measured against it."]}, "run_times": ["structure search with the learned potential PET-MAD and D3 (264 atoms): 769 s on 16 vCPUs (AMD EPYC).", "r²SCAN+rVV10 potentials and edges of a bulk crystal in our DFT code (8 atoms): 6 s on 16 vCPUs (AMD EPYC).", "HSE06 band edges of a bulk crystal in our DFT code (8 atoms): 15 s on 16 vCPUs (AMD EPYC).", "r²SCAN+rVV10 relaxation of a slab in our DFT code, 7 runs (120 to 264 atoms): 178 to 2,296 s each on 16 vCPUs (AMD EPYC).", "r²SCAN+rVV10 single point of a slab in our DFT code, 3 runs (264 atoms): 740 to 870 s each on 60 vCPUs (AMD EPYC, Intel Xeon).", "r²SCAN+rVV10 single point of a slab in our DFT code, 4 runs (120 to 144 atoms): 194 to 294 s each on 16 vCPUs (AMD EPYC, Intel Xeon)."]}